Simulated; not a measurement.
{"formula": "Mg4B6O12Se", "space_group": "I-43m", "property": "elastic stiffness", "method": {"name": "r²SCAN, from the stresses under strains of about 1% with the atoms relaxed, at 0 K", "program": "dft", "known_error": "In our tests of r²SCAN on semiconductors and insulators without moments, the bulk modulus was typically 6% from the measured one (167 crystals), and the shear modulus 4%, mostly too high (57)."}, "notes": ["The constants are the independent ones, in Voigt's notation.", "The first three moduli are a polycrystal's, as Hill's means of Reuss's and Voigt's bounds, and they give the sound speeds and the Debye temperature. The hydrostatic bulk modulus is a single crystal's, in the limit of zero pressure. The minimum conductivity is Cahill's estimate of what vibrations alone would carry in the same solid fully disordered, at high temperature, and isn't the crystal's.", "An elastically stable crystal can still have unstable vibrations.", "The remaining notes are on the crystal's structure and ground state.", "The gap in r²SCAN is typically 20 to 30% too narrow, by our tests."], "structure": {"cell": {"a": 7.729}, "sites": [["Mg", "8c", 0.1868, 0.1868, 0.1868], ["B", "12d", 0.25, 0.5, 0], ["O", "24g", 0.1461, 0.1461, 0.4339], ["Se", "2a", 0, 0, 0]], "relaxed_in": "r²SCAN", "starting_structure": "a guess, made by putting other elements into another crystal's structure, and relaxing or resizing it with learned potentials"}, "values": {"bulk_modulus_GPa": 174, "shear_modulus_GPa": 77.0, "young_modulus_GPa": 201, "poisson_ratio": 0.31, "elastically_stable": true, "elastic_constants_GPa": {"C11": 262, "C12": 130, "C44": 85.6}, "density_g_per_cm3": 3.12, "hydrostatic_bulk_modulus_GPa": 174, "bulk_modulus_bounds_GPa": [174, 174], "shear_modulus_bounds_GPa": [76.4, 77.6], "universal_anisotropy_index": 0.08, "bulk_over_shear_modulus": 2.26, "young_moduli_along_x_y_z_GPa": [175, 175, 175], "linear_compressibilities_along_x_y_z_per_TPa": [1.92, 1.92, 1.92], "longitudinal_sound_speed_km_per_s": 9.42, "transverse_sound_speed_km_per_s": 4.97, "mean_sound_speed_km_per_s": 5.56, "debye_temperature_K": 767, "minimum_lattice_thermal_conductivity_W_per_m_K": 2.3}, "ground_state": {"method": "r²SCAN", "program": "dft", "energy_above_hull_meV_per_atom": 0, "magnetic_order": "none"}, "run_times": {"this_property": ["r²SCAN relaxation in a fixed cell for the elastic constants, 3 runs (23 atoms, 5×5×5 k-mesh): from 10 s (2 steps) to 33 s (5 steps) on 16 vCPUs (AMD EPYC), summing to 73 s."]}}